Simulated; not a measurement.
{"solid": "Ta5N6", "about": "A crystal that was tested as a rival to conductors in their atomic layer deposition. It may be unstable, or no solid at these temperatures. It was relaxed from a database's structure, with no shaking. No other forms were searched, so this needn't be the lowest or the usual one.", "method": "Plane-wave PAW DFT, with no Hubbard U or spin–orbit coupling. rev-vdW-DF2 made the structures, and the other functionals are single points on those. Each energy had a search for lower electronic states, and is extrapolated to no smearing. optB88-vdW is close kin to rev-vdW-DF2, so their agreement shows little, and RPBE has no dispersion, which leaves layered and molecular crystals strained or unbound. Every functional's thermal terms come from rev-vdW-DF2's harmonic phonons (by phonopy), at a fixed volume, with no electronic, magnetic or configurational entropy. Melting, sublimation and other changes of phase are ignored.", "lab_check": "This sort of solid hasn't been checked against measurements here.", "formation_in_eV_an_atom": {"from": "solid Ta and N₂ as an ideal gas at 1 bar", "static_energy": {"rev-vdW-DF2": -1.275, "r²SCAN+rVV10": -1.373, "optB88-vdW": -1.297, "RPBE": -0.931}, "agreement_on_that": "The methods agree on the sign, and range over 0.44 eV an atom, or 36% of their mean.", "enthalpy_at_298_K": {"rev-vdW-DF2": -1.273, "r²SCAN+rVV10": -1.371, "optB88-vdW": -1.295, "RPBE": -0.929}, "free_energy_at_200_°C": {"rev-vdW-DF2": -1.02, "r²SCAN+rVV10": -1.118, "optB88-vdW": -1.042, "RPBE": -0.676}, "free_energy_at_300_°C": {"rev-vdW-DF2": -0.967, "r²SCAN+rVV10": -1.065, "optB88-vdW": -0.989, "RPBE": -0.623}, "free_energy_at_400_°C": {"rev-vdW-DF2": -0.915, "r²SCAN+rVV10": -1.013, "optB88-vdW": -0.937, "RPBE": -0.571}}, "in_rev-vdW-DF2": {"space_group": "P6_3/mcm (193)", "volume_in_Å³_an_atom": 11.06, "shortest_distances_in_Å": {"N–N": 2.67, "N–Ta": 2.134, "Ta–Ta": 2.918}, "structure": {"cell": {"a_Å": 5.194, "b_Å": 5.194, "c_Å": 10.415, "alpha": 90.0, "beta": 90.0, "gamma": 120.0}, "fractional_positions": "Ta 0.6757 0.0000 0.7500; Ta 0.6757 0.6757 0.2500; Ta 0.0000 0.3243 0.2500; Ta 0.0000 0.6757 0.7500; Ta 0.3243 0.3243 0.7500; Ta 0.3243 0.0000 0.2500; Ta 0.3333 0.6667 0.5000; Ta 0.6667 0.3333 0.0000; Ta 0.6667 0.3333 0.5000; Ta 0.3333 0.6667 0.0000; N 0.3392 0.3392 0.3782; N 0.6608 0.0000 0.3782; N 0.0000 0.6608 0.3782; N 0.0000 0.3392 0.8782; N 0.6608 0.0000 0.1218; N 0.6608 0.6608 0.8782; N 0.3392 0.0000 0.8782; N 0.6608 0.6608 0.6218; N 0.0000 0.3392 0.6218; N 0.0000 0.6608 0.1218; N 0.3392 0.0000 0.6218; N 0.3392 0.3392 0.1218"}, "phonons": {"atoms_in_the_supercell": 66, "highest_in_cm⁻¹_with_no_LO–TO_splitting": 672, "zero_point_energy_in_eV_an_atom": 0.07, "entropy_at_298_K_in_J/K_a_mole_of_formula_units": 213.4}}, "run_times": ["rev-vdW-DF2 relaxation of a crystal (22 atoms): 12 s on 16 vCPUs (AMD EPYC).", "rev-vdW-DF2 single point, with a search for lower electronic states (22 atoms): 28 s on 16 vCPUs (AMD EPYC).", "r²SCAN+rVV10 single point, with a search for lower electronic states (22 atoms): 58 s on 16 vCPUs (AMD EPYC).", "optB88-vdW single point, with a search for lower electronic states (22 atoms): 34 s on 16 vCPUs (AMD EPYC).", "RPBE single point, with a search for lower electronic states (22 atoms): 25 s on 16 vCPUs (AMD EPYC).", "rev-vdW-DF2 forces for phonopy's finite displacements, in the DFT code (66 atoms): 168 s on 16 vCPUs (AMD EPYC)."]}